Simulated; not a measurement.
{"property": "segregation of a dopant, solute or vacancy to a planar fault", "host": "SiC", "host_structure": "4H", "fault": "quadruple Shockley stacking fault (4,4) on (0 0 0 1)", "guest": "Pb on a site of Si, neutral", "series": ["Guests on sites of Si at the quadruple Shockley stacking fault (4,4) on (0 0 0 1) in 4H-SiC"], "definition": "A segregation energy is that of the cell with the guest at a site, less that with it at the reference, 14.2 Å from the fault's middle. A negative one means that the fault binds the guest. The fault's numbers are Zhdanov's, counted towards the Si face. The record is for this charge alone, which needn't be the stable one. The perfect crystal has two unlike sites, and the reference is the lower, which is hexagonal. Far from the fault the cubic one lies 0.092 eV higher in r²SCAN, and that much of such a site's energy isn't the fault's doing.", "method": "r²SCAN in VASP 6.6.1, with plane waves and PAW, in a fixed periodic cell of 288 sites, in which the faults lie 30 Å apart and the guest 10.7 Å from its images. The learned potential PET-MAD, which knows no charge, relaxed 24 starts, with the guest or its neighbours pushed off each site. r²SCAN relaxed every atom, from each ideal site, shaken and without symmetry. It took the PAW files C, Si and Pb_d, and our own optimiser moved the atoms. Any Bader charges are critic2's, on VASP's grid, and any moments are within the PAW spheres. The plane waves had a cutoff of 500 eV, with Gaussian smearing of 0.01 eV, and energies are taken to zero width. The k-mesh was 2×2×1, shifted off Γ. Each final structure was run with and without spin, unless it had closed shells and a gap of over 0.4 eV, and the lower state kept. HSE06 and PBEsol repeated the main sites as single points on r²SCAN's structures, at 500 and 500 eV. The structures were scaled by 1.001 for PBEsol, which brings the pure host to that functional's own volume. HSE06 began from r²SCAN's spin, at the one k-point (¼, ¼, ¼) and with a coarser grid for the orbitals, and its energies add r²SCAN's change from those to its own mesh and grid. There is no spin–orbit coupling, and no vibration or temperature. Neighbours are listed out to 2.30 Å, or to 1.22 times the nearest one's distance if that is more. The clean fault's and the perfect crystal's values are from smaller cells, with their own meshes and cutoffs.", "known_errors": "No segregation energy has been checked against a measurement. Wider or longer cells moved ten guests' energies by 0.003 eV (3%) on average, and at most by 0.019. A search with about three times the starts, and harder shakes, changed one of 32 cases drawn at random by over 0.01 eV: an interstitial H, by 0.08. None of those guests had a lone pair. Any checks and tests that are quoted were made in another program, our DFT code, on like cells. On 33 cases in semiconductors, the two programs' segregation energies differed on average by 0.005 eV (2%) in r²SCAN and 0.004 (2%) in HSE06, and at most by 0.04 of 1.5 eV.", "segregation_energy_on_the_site_nearest_the_fault's_middle_eV": {"r2SCAN": -0.006, "HSE06": -0.005, "PBEsol": -0.008}, "agreement": "Every method is within 0.01 of zero.", "sites": [{"height_ang": -0.95, "segregation_energy_eV": {"r2SCAN": -0.006, "HSE06": -0.005, "PBEsol": -0.008}, "r2SCAN": {"without_the_guest": {"stacking": "hexagonal", "neighbours_ang": "3 C at 1.885, 1 C at 1.893"}, "neighbours_ang": "3 C at 2.149, 1 C at 2.156", "move_off_the_site_ang": 0.0, "bader_charge_e": 1.1, "gap_on_a_mesh_that_misses_the_band_edges_eV": 2.5}}, {"height_ang": 1.57, "segregation_energy_eV": {"r2SCAN": 0.081, "HSE06": 0.083, "PBEsol": 0.081}, "r2SCAN": {"without_the_guest": {"stacking": "cubic", "neighbours_ang": "4 C at 1.884"}, "neighbours_ang": "4 C at 2.151", "move_off_the_site_ang": 0.03, "bader_charge_e": 1.1, "gap_on_a_mesh_that_misses_the_band_edges_eV": 2.5}}, {"height_ang": -3.46, "segregation_energy_eV": {"r2SCAN": 0.055}, "r2SCAN": {"without_the_guest": {"stacking": "cubic", "neighbours_ang": "4 C at 1.884"}, "neighbours_ang": "3 C at 2.147, 1 C at 2.154", "move_off_the_site_ang": 0.0, "bader_charge_e": 1.1, "gap_on_a_mesh_that_misses_the_band_edges_eV": 2.5}}, {"height_ang": 4.09, "segregation_energy_eV": {"r2SCAN": 0.05}, "r2SCAN": {"without_the_guest": {"stacking": "cubic", "neighbours_ang": "3 C at 1.883, 1 C at 1.888"}, "neighbours_ang": "3 C at 2.147, 1 C at 2.155", "move_off_the_site_ang": 0.0, "bader_charge_e": 1.1, "gap_on_a_mesh_that_misses_the_band_edges_eV": 2.54}}, {"height_ang": -13.53, "segregation_energy_eV": {"r2SCAN": 0.092}, "r2SCAN": {"without_the_guest": {"stacking": "cubic", "neighbours_ang": "4 C at 1.884"}, "neighbours_ang": "4 C at 2.149", "move_off_the_site_ang": 0.02, "bader_charge_e": 1.1, "gap_on_a_mesh_that_misses_the_band_edges_eV": 2.48}}, {"height_ang": 14.15, "role": "the reference", "stands_at_eV": 0.0, "r2SCAN": {"without_the_guest": {"stacking": "hexagonal", "neighbours_ang": "3 C at 1.885, 1 C at 1.892"}, "neighbours_ang": "3 C at 2.149, 1 C at 2.155", "move_off_the_site_ang": 0.01, "bader_charge_e": 1.1, "gap_on_a_mesh_that_misses_the_band_edges_eV": 2.49}}], "relaxation_volume_at_the_reference_from_the_cell's_pressure_r2SCAN_ang3": 12.4, "clean_fault_r2SCAN": {"energy_mJ_per_m2": -4.2, "expansion_along_the_normal_ang": -0.015, "volume_for_each_site_ang3": 10.31}, "perfect_crystal_r2SCAN": {"space_group": "P6_3mc (186)", "unstrained_cell_to_which_the_indices_refer": {"a_ang": 3.076, "b_ang": 3.076, "c_ang": 10.071, "alpha": 90.0, "beta": 90.0, "gamma": 120.0}, "bulk_modulus_at_fixed_shape_and_sites_GPa": 228, "unstrained_gap_on_its_own_denser_mesh_eV": 2.61}, "structures_r2SCAN": {"about": "The atoms are those nearest the guest, in Å from it, with z along the fault's normal.", "cell_ang": [[9.228, -5.328, 0.0], [0.0, 10.655, 0.0], [0.0, 0.0, 30.199]], "at_a_height_of_-0.95_ang": ["Pb 0.000 0.000 0.000", "C -1.751 -1.011 -0.730", "C 0.000 2.022 -0.730", "C 1.751 -1.011 -0.730", "C 0.000 0.000 2.156", "Si 1.550 2.721 -0.012", "Si 3.131 -0.018 -0.013", "Si -3.131 -0.018 -0.012", "Si -1.550 2.721 -0.012", "Si -1.581 -2.703 -0.012", "Si 1.581 -2.703 -0.013", "Si -1.560 -0.901 2.579", "Si 0.000 1.802 2.579", "Si 1.561 -0.901 2.579", "Si -1.575 -0.910 -2.572", "Si 0.000 1.819 -2.572", "Si 1.575 -0.910 -2.572"], "at_the_reference": ["Pb 0.000 0.000 0.000", "C -1.750 -1.010 -0.732", "C 0.000 2.021 -0.732", "C 1.750 -1.010 -0.732", "C 0.000 0.000 2.155", "Si 3.131 -0.017 -0.015", "Si -1.581 -2.703 -0.015", "Si 1.581 -2.703 -0.015", "Si -3.131 -0.018 -0.015", "Si -1.550 2.721 -0.015", "Si 1.550 2.721 -0.015", "Si -1.561 -0.901 2.577", "Si 1.561 -0.901 2.577", "Si 0.000 1.802 2.577", "Si -1.576 -0.910 -2.574", "Si 1.575 -0.909 -2.574", "Si 0.000 1.820 -2.574"]}, "run_times": ["r²SCAN relaxation of the perfect crystal, in VASP (8 atoms): 614 s on 16 vCPUs (AMD EPYC).", "r²SCAN relaxation of a fault, with single points of it and of the perfect crystal, in VASP (24 atoms): 314 s on 32 vCPUs (AMD EPYC).", "a search of a guest's sites and forms on the learned potential PET-MAD (288 atoms): 171 s on 16 vCPUs (AMD EPYC).", "r²SCAN runs of the wide cell without a guest, in VASP, 2 runs (288 atoms): 863 to 7,071 s each on 32 vCPUs (AMD EPYC).", "r²SCAN relaxation and single point of a guest at one site, in VASP, 6 runs (288 atoms): 2,948 to 6,906 s each on 32 vCPUs (AMD EPYC, Intel Xeon).", "HSE06 single points on r²SCAN's structures, in VASP, 3 runs (288 atoms): 2,876 to 6,427 s each on 32 vCPUs (AMD EPYC, Intel Xeon).", "PBEsol search for the perfect crystal's volume, in VASP (8 atoms): 41 s on 16 vCPUs (AMD EPYC).", "PBEsol single points on r²SCAN's structures, in VASP, 3 runs (288 atoms): 435 to 505 s each on 32 vCPUs (AMD EPYC)."]}